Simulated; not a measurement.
{"property": "segregation of a dopant, solute or vacancy to a planar fault", "host": "BN", "host_structure": "zinc-blende", "fault": "coherent twin boundary on (1 1 1)", "guest": "Mn on a site of B, at a charge of −1", "series": ["Guests on sites of B at the coherent twin boundary on (1 1 1) in zinc-blende BN"], "definition": "A segregation energy is that of the cell with the guest at a site, less that with it at the reference, 7.6 Å from the fault's middle. A negative one means that the fault binds the guest. The twin is a rotated one, which keeps the crystal's polarity. The cell has a uniform background of opposite charge, and no free carriers. The record is for this charge alone, which needn't be the stable one. The fault is polar: in r²SCAN an electron's potential energy steps by +0.04 eV across it, as the height rises towards the cation face. So a negative guest lies 0.040 eV higher anywhere above the fault, until free carriers screen the step. Its energies are shifted to count from the crystal on the other side, with the repeated cell's own field taken out. Every method takes r²SCAN's step, so they agree more than they otherwise would.", "method": "r²SCAN, with plane waves and PAW, in a fixed periodic cell of 384 sites, in which the faults lie 17 Å apart and the guest 8.8 Å from its images. The learned potential PET-MAD, which knows no charge, relaxed 24 starts, with the guest or its neighbours pushed off each site. r²SCAN relaxed every atom, from each ideal site, shaken and without symmetry. The plane waves faded out smoothly about a cutoff of 510 eV, with Gaussian smearing of 0.01 eV, and energies are taken to zero width. The k-mesh was 3×3×1, shifted off Γ. The DFT code's search for lower electronic states ran on each final structure, and included magnetic ones. HSE06 and PBEsol repeated the main sites as single points on r²SCAN's structures, at 480 and 480 eV. The structures were scaled by 0.999 for PBEsol, which brings the pure host to that functional's own volume. There is no spin–orbit coupling, and no vibration or temperature. Neighbours are listed out to 1.91 Å, or to 1.22 times the nearest one's distance if that is more.", "known_errors": "No segregation energy has been checked against a measurement. Wider or longer cells moved ten guests' energies by 0.003 eV (3%) on average, and at most by 0.019. A search with about three times the starts, and harder shakes, changed one of 32 cases drawn at random by over 0.01 eV: an interstitial H, by 0.08. None of those guests had a lone pair.", "segregation_energy_on_the_site_nearest_the_fault's_middle_eV": {"r2SCAN": -0.112, "HSE06": -0.123, "PBEsol": -0.075}, "agreement": "The methods agree on the sign. They span 0.048, or 46% of their mean size.", "lowest_site_near_the_fault": {"height_ang": 1.31, "segregation_energy_eV": {"r2SCAN": -0.169, "HSE06": -0.195, "PBEsol": -0.087}}, "sites": [{"height_ang": -0.79, "segregation_energy_eV": {"r2SCAN": -0.112, "HSE06": -0.123, "PBEsol": -0.075}, "r2SCAN": {"without_the_guest": {"stacking": "hexagonal", "neighbours_ang": "3 N at 1.564, 1 N at 1.576", "bader_charge_e": 2.26}, "neighbours_ang": "4 N at 1.852", "move_off_the_site_ang": 0.02, "bader_charge_e": 1.3, "moment_muB": 3.91, "gap_on_a_mesh_that_misses_the_band_edges_eV": 2.01}}, {"height_ang": 1.31, "segregation_energy_eV": {"r2SCAN": -0.169, "HSE06": -0.195, "PBEsol": -0.087}, "r2SCAN": {"without_the_guest": {"stacking": "cubic", "neighbours_ang": "4 N at 1.564", "bader_charge_e": 2.27}, "neighbours_ang": "1 N at 1.853, 3 N at 1.867", "move_off_the_site_ang": 0.0, "bader_charge_e": 1.32, "moment_muB": 3.94, "gap_on_a_mesh_that_misses_the_band_edges_eV": 1.96}}, {"height_ang": -2.88, "segregation_energy_eV": {"r2SCAN": 0.032}, "r2SCAN": {"without_the_guest": {"stacking": "cubic", "neighbours_ang": "4 N at 1.563", "bader_charge_e": 2.26}, "neighbours_ang": "4 N at 1.848", "move_off_the_site_ang": 0.0, "bader_charge_e": 1.31, "moment_muB": 3.89, "gap_on_a_mesh_that_misses_the_band_edges_eV": 1.93}}, {"height_ang": 3.39, "segregation_energy_eV": {"r2SCAN": 0.05}, "r2SCAN": {"without_the_guest": {"stacking": "cubic", "neighbours_ang": "4 N at 1.563", "bader_charge_e": 2.26}, "neighbours_ang": "4 N at 1.849", "move_off_the_site_ang": 0.01, "bader_charge_e": 1.3, "moment_muB": 3.89, "gap_on_a_mesh_that_misses_the_band_edges_eV": 1.91}}, {"height_ang": -7.04, "segregation_energy_eV": {"r2SCAN": 0.0}, "r2SCAN": {"without_the_guest": {"stacking": "cubic", "neighbours_ang": "4 N at 1.563", "bader_charge_e": 2.26}, "neighbours_ang": "4 N at 1.849", "move_off_the_site_ang": 0.01, "bader_charge_e": 1.31, "moment_muB": 3.89, "gap_on_a_mesh_that_misses_the_band_edges_eV": 1.83}}, {"height_ang": 7.56, "role": "the reference", "stands_at_eV": 0.04, "r2SCAN": {"without_the_guest": {"stacking": "cubic", "neighbours_ang": "4 N at 1.563", "bader_charge_e": 2.26}, "neighbours_ang": "4 N at 1.849", "move_off_the_site_ang": 0.01, "bader_charge_e": 1.31, "moment_muB": 3.89, "gap_on_a_mesh_that_misses_the_band_edges_eV": 1.83}}], "clean_fault_r2SCAN": {"energy_mJ_per_m2": 93.8, "expansion_along_the_normal_ang": 0.019, "volume_for_each_site_ang3": 5.89}, "perfect_crystal_r2SCAN": {"space_group": "F-43m (216)", "unstrained_cell_to_which_the_indices_refer": {"a_ang": 3.61, "b_ang": 3.61, "c_ang": 3.61, "alpha": 90.0, "beta": 90.0, "gamma": 90.0}, "bulk_modulus_at_fixed_shape_and_sites_GPa": 391, "unstrained_gap_eV": 5.0}, "structures_r2SCAN": {"about": "The atoms are those nearest the guest, in Å from it, with z along the fault's normal.", "cell_ang": [[7.657, -4.421, 0.0], [0.0, 8.842, 0.0], [0.0, 0.0, 33.382]], "at_a_height_of_-0.79_ang": ["Mn 0.000 0.000 0.000", "N 0.000 0.000 1.849", "N -1.501 0.867 -0.654", "N 0.000 -1.733 -0.654", "N 1.501 0.867 -0.654", "B 1.323 2.224 -0.052", "B 2.588 0.034 -0.052", "B -1.265 -2.258 -0.052", "B 1.265 -2.258 -0.052", "B -2.588 0.034 -0.052", "B -1.323 2.224 -0.052", "B -1.277 0.737 2.138", "B 0.000 -1.474 2.138", "B 1.277 0.737 2.138", "B -1.318 0.761 -2.136", "B 0.000 -1.522 -2.135", "B 1.318 0.761 -2.136"], "at_the_reference": ["Mn 0.000 0.000 0.000", "N 0.000 0.000 1.848", "N 1.501 0.867 -0.644", "N 0.000 -1.733 -0.644", "N -1.501 0.867 -0.644", "B -1.274 -0.736 2.125", "B 1.274 -0.736 2.125", "B 0.000 1.471 2.125", "B 1.320 2.226 -0.044", "B 2.588 0.030 -0.044", "B -1.268 -2.256 -0.044", "B 1.268 -2.256 -0.044", "B -2.588 0.030 -0.044", "B -1.320 2.226 -0.044", "B 1.318 0.761 -2.126", "B 0.000 -1.522 -2.126", "B -1.318 0.761 -2.126"]}, "run_times": ["r²SCAN relaxation of the perfect crystal, in the DFT code (2 atoms): 6 s on 8 vCPUs (AMD EPYC).", "r²SCAN relaxation of a fault, with single points of it and of the perfect crystal, in the DFT code, 2 runs (32 to 68 atoms): 139 to 460 s each on 16 vCPUs (Intel Xeon).", "a search of a guest's sites and forms on the learned potential PET-MAD (384 atoms): 420 s on 16 vCPUs (AMD EPYC).", "r²SCAN runs of the wide cell without a guest, in the DFT code, 2 runs (384 atoms): 35 to 224 s each on 16 vCPUs (AMD EPYC, Intel Xeon 6975P-C).", "r²SCAN relaxation and single point of a guest at one site, in the DFT code, 6 runs (384 atoms): 1,289 to 3,754 s each on 16 vCPUs (AMD EPYC, Intel Xeon).", "HSE06 single points on r²SCAN's structures, in the DFT code (384 atoms): 222 s on one H100.", "PBEsol search for the perfect crystal's volume, in the DFT code (2 atoms): 4 s on 8 vCPUs (AMD EPYC).", "PBEsol single points on r²SCAN's structures, in the DFT code, 3 runs (384 atoms): 658 to 1,785 s each on 16 vCPUs (AMD EPYC 9755, Intel Xeon)."]}